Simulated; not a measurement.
{"formula": "SrAl2Ge2O8", "space_group": "C2/c", "property": "effective masses", "method": {"name": "r²SCAN without spin–orbit coupling or phonons, as the bare bands' conductivity masses, averaged over each edge's carriers at 300 K", "program": "The DFT code and BoltzTraP2 26.3.1", "known_error": "We have no test on bands as narrow as its holes', whose masses depend strongly on the functional, and whose real carriers often hop as small polarons, while in our tests the electrons' masses of 12 semiconductors were 8% off HSE06's."}, "notes": ["A carrier's mass is the harmonic mean over directions.", "The distance to the next band is the least at one k-point, among the states within 0.1 eV of the edge.", "Coordinates of k are in the reciprocal axes of the conventional cell.", "The remaining notes are on the crystal's structure and ground state.", "The gap in r²SCAN is typically 20 to 30% too narrow, by our tests."], "structure": {"cell": {"a": 13.394, "b": 13.324, "c": 8.585, "beta": 100.21}, "sites": [["Sr", "8f", 0.1857, 0.25, 0.198], ["Al", "8f", 0.0798, 0.367, 0.5143], ["Al", "8f", 0.1363, 0.0759, 0.8885], ["Ge", "8f", 0.0798, 0.1345, 0.5119], ["Ge", "8f", 0.1384, 0.4239, 0.8914], ["O", "8f", 0.051, 0.1312, 0.9962], ["O", "8f", 0.0515, 0.3701, 0.9961], ["O", "8f", 0.1084, 0.2511, 0.4352], ["O", "8f", 0.1241, 0.0533, 0.3818], ["O", "8f", 0.1276, 0.4474, 0.3845], ["O", "8f", 0.1459, 0.1285, 0.7055], ["O", "8f", 0.1454, 0.3709, 0.7088], ["O", "8f", 0.2489, 0.1265, 0.9986]], "relaxed_in": "r²SCAN", "starting_structure": "a guess, made by putting other elements into another crystal's structure, and relaxing or resizing it with learned potentials"}, "values": {"electron_mass_mₑ": 0.46, "electron_masses_by_direction_mₑ": {"at 12° from [10−1]": 0.46, "across that direction": 0.45}, "electron_density_of_states_mass_mₑ": 0.45, "effective_density_of_conduction_states_at_300_K_per_cm3": 7.6e+18, "conduction_bottom_at": "Γ", "distance_to_the_next_conduction_band_eV": 1.62, "hole_mass_mₑ": 8.7, "hole_masses_by_direction_mₑ": {"along [10−1]": 4.3, "along b": 15, "at 25° from [101]": 21}, "hole_density_of_states_mass_mₑ": 13, "effective_density_of_valence_states_at_300_K_per_cm3": 1.2e+21, "valence_top_at": "near k = (0.56, 0, 0.25)", "distance_to_the_next_valence_band_eV": 0.0}, "ground_state": {"method": "r²SCAN", "program": "dft", "energy_above_hull_meV_per_atom": 12, "magnetic_order": "none"}, "notes_on_the_results": {"notes": ["The valence band comes within 0.02 eV of its top at Γ too."]}, "run_times": {"this_property": ["r²SCAN single point with band energies, 7 runs (52 atoms, 18 k-points): from 11 s (bands at 1 k-point) to 1.8 min (bands at 320 k-points) on 16 vCPUs (AMD EPYC), summing to 7.1 min.", "BoltzTraP2, band interpolation and Boltzmann transport (52 atoms, 16 bands, 447 irreducible k-points): 12 s on 4 vCPUs (Intel Xeon).", "Together these used 1.9 vCPU-hours."]}}